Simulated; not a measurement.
{"material": "Pbcn Mo₂C(101) on R-3m RbTmO₂(0001)", "family": "metals on semiconductors and insulators", "design": {"substrate": "RbTmO2", "film": "Mo2C", "fit": 1}, "method": "One abrupt interface between two stoichiometric slabs in vacuum, at 0 K, with the film strained to the substrate. Indices are on the axes of each space group's standard setting. Each crystal was relaxed beforehand in r²SCAN+rVV10 in VASP. The learned potential PET-MAD ranked its faces and endings, and with D3 chose the arrangement, and but for magnetic metals and some other magnets set the film's thinning and inner displacements and each slab's far face, which DFT holds as they are. r²SCAN+rVV10 in our DFT code (PAW, 480 eV, dipole correction) relaxed up to 6 Å on each side of the interface, and the same atoms of each slab alone, for up to three pairs of endings. The values are those of the pair with the highest work of separation less the cost of its two cuts, which is the potential's less what the bare slabs gain in DFT. Band edges are those of the unstrained bulk crystals in HSE06, plus any spin–orbit shift from r²SCAN in VASP, lined up by the atoms' potentials in each slab's middle, and followed to the interface along any field there.", "check_against_measurements": {"summary": "The barriers were compared with published measurements on 249 pairs, whatever face was measured and with a pair's two barriers related by its measured gap, and were 0.45 eV off for electrons and 0.53 for holes (root mean square), with the largest misses on wide gaps. Their differences between two substrates under one metal beat predicting none, though for electrons only narrowly without the gaps of over 5 eV, but those between two metals on one substrate didn't: they were 0.44 eV off against 0.38, though 70% of those measured at 0.2 eV or more had the right sign. The works were compared with those of 62 pairs, mostly from liquid drops on ceramics or glass and then raised by 28% (the median by which the solid metals' calculated surface energies exceed their liquids' measured surface tensions), and were 0.76 J/m² too high on average, most of all on nitrides, SiC and diamond, and their differences were worse than predicting none (1.04 against 0.54 J/m²). The dipole is unchecked. Where two metals' barriers were calculated to differ by 0.65 eV or more, the measured difference was typically a third of that, so a ranking of metals is the calculation's, and may not hold in real contacts. The 25 electron barriers that were calculated at 0.6 eV or less, with 1.5 eV or more for holes, were 0.5 eV too low on average. About a fifth of the library was added after this comparison: most of its magnets, ordered alloys and semimetals, every crystal of over 24 atoms, and those with Pr, Nd or a noble gas. Eleven electron barriers with those metals, seven of them Cr's, were then 0.77 eV off, or 0.43 without Cr on BN, which was 2.2 eV too low. Three more were stopped unfinished.", "properties": {"electron barrier": {"bar": "missed, with an error in a change of substrate of 0.63 eV, against a bar of 0.40 and 1.31 for predicting no change", "least_change_taken_as_resolved": "0.65 eV"}, "hole barrier": {"bar": "missed, with an error in a change of substrate of 0.80 eV, against a bar of 0.40 and 1.71 for predicting no change", "least_change_taken_as_resolved": "0.8 eV"}}, "failed": {"a barrier's change between two metals on one substrate": "an error of 0.44 eV, against a bar of 0.40 and 0.38 for predicting no change", "work of separation": "an error in a change of 1.04 J/m², against a bar of 0.45 and 0.54 for predicting no change"}}, "known_limit": "Against measurements of liquid metals on crystals with a gap, this method's works of separation did worse than predicting no change. They are those of ideal, clean faces, and can be many times the measured ones, above all on diamond, SiC and nitrides. Where our DFT code holds a lanthanide's 4f shell in the core, it uses pslibrary's PAW files with an added f projector. That projector was set by agreement with VASP, so a repeat in VASP isn't wholly independent.", "warnings": ["The 4f electrons of Tm are held in the core, as for a trivalent atom, by pslibrary's PAW files with an added f projector that was set by agreement with VASP.", "Nothing tests how far the two crystals would react in time, or whether this interface could be grown. Other faces, endings or oxygen contents can give very different values."], "caution": "Some of these results are doubtful; see the notes after them.", "substrate": {"formula": "RbTmO2", "space_group": "R-3m", "lattice_lengths_A": [3.403, 3.403, 19.381], "face": "(0001)", "cells_in_the_ending": 2, "outer_planes_before_relaxing": "Rb, O₂ at 2.1 Å", "on_the_relaxed_bare_face": "each element's outermost atom lies at a depth of 0.0 Å for Rb, 1.8 Å for O and 2.9 Å for Tm", "hse06_gap_eV": 5.12, "r2scan_rvv10_gap_without_spin_orbit_coupling_eV": 4.12, "spin_orbit_coupling_included": true, "bare_ionisation_energy_eV": 2.19, "bare_electron_affinity_eV": -2.93}, "film": {"formula": "Mo2C", "space_group": "Pbcn", "lattice_lengths_A": [4.721, 6.046, 5.207], "face": "(101)", "cells_in_the_ending": 1, "outer_planes_before_relaxing": "Mo₂C₂, Mo₂ at 0.6 Å, Mo₂C₂ at 1.9 Å, Mo₂ at 2.3 Å", "on_the_relaxed_bare_face": "each element's outermost atom lies at a depth of 0.0 Å for C and 0.3 Å for Mo", "note": "The lattice lengths are the unstrained crystal's, and the bare levels the strained film's.", "bare_work_function_eV": 4.44}, "fit": "1 cell of Mo₂C(101) on 4 of RbTmO₂(0001), with [010] along [1-100], in 40.1 Å² and 90 atoms; the film is strained by −2.5% and −3.2% in the plane and +2.6% along its normal", "values": {"electron_barrier_eV": 4.37, "hole_barrier_eV": 0.75, "work_of_separation_J_per_m2": 0.45, "shortest_distance_across_A": 3.48, "interface_dipole_eV": 3.0}, "standard_errors": {}, "definitions": {"electron_barrier_eV": "The substrate's conduction edge less the Fermi level.", "hole_barrier_eV": "The Fermi level less the substrate's valence edge.", "work_of_separation_J_per_m2": "The energy to part the interface into two relaxed slabs, with the film still strained.", "shortest_distance_across_A": "The shortest distance between an atom of the substrate and one of the film.", "interface_dipole_eV": "How far joining raises the film's levels against the substrate's, from where a common vacuum level puts them."}, "search": ["the learned potential PET-MAD, with D3's dispersion, relaxed 48 placings of 3 pairs of endings, and has a work of separation of 0.57 J/m² for this one", "RbTmO₂(0001) is made neutral by a partly filled outer plane, and ends, before relaxing and in 2 cells of its face, in Rb, O₂ at 2.1 Å", "Mo₂C ends, before relaxing and in one cell of its face, in Mo₂C₂, Mo₂ at 0.6 Å, Mo₂C₂ at 1.9 Å, Mo₂ at 2.3 Å", "the potential has no spin, and was given Y in place of Tm"], "other_endings": ["in the same DFT with Mo₂C ending in Mo, Mo₂C₂ at 1.3 Å, Mo₂ at 1.7 Å, Mo₂C₂ at 3.1 Å (the cut goes through a plane of Mo₂C₂, and leaves it partly filled, with Mo), which ranks 0.08 J/m² behind: electron barrier 4.36 eV, hole barrier 0.76 eV, dipole +2.61 eV and work of separation 0.48 J/m², with a bare work function of 4.04 eV for Mo₂C and C–Rb nearest across (its joined cell's furthest atom, of Mo, moved 0.59 Å; less sure, for states deep in a bare slab's gap)", "in the same DFT with Mo₂C ending in MoC₂, Mo₂ at 0.5 Å, Mo₂C₂ at 1.9 Å, Mo₂ at 2.3 Å (the cut goes through a plane of Mo₂C₂, and leaves it partly filled, with MoC₂), which ranks 0.09 J/m² behind: electron barrier 4.38 eV, hole barrier 0.74 eV, dipole +3.00 eV and work of separation 0.50 J/m², with a bare work function of 4.45 eV for Mo₂C and C–Rb nearest across (its joined cell's furthest atom, of Mo, moved 0.37 Å; less sure, for states deep in a bare slab's gap)"], "bonding": "shortest distance across 3.48 Å (Mo–Rb, the film's atom first); contacts within 1.17 times their covalent radii and 0.7 Å of both atoms' shortest: Mo–Rb 5.0 per nm² at 3.48–3.84 Å", "structure": {"cell_A": [[-5.105, -2.947, 0.0], [3.403, -5.895, 0.0], [0.0, 0.0, 48.0]], "symbols": "Rb O O Tm Tm O O Rb Rb O O Tm Tm O O Rb Rb O O Tm Tm O O Rb Rb O O Tm Tm O O Rb Rb O O Tm Tm O O Rb Rb O O Tm Tm O O Rb Mo Mo C C Mo Mo Mo Mo C C Mo Mo Mo Mo C C Mo Mo Mo Mo C C Mo Mo Mo Mo C C Mo Mo Mo Mo C C Mo Mo Mo Mo C C Mo Mo", "substrate_atoms": 48, "positions_from_the_learned_potential_A": [[-1.83, -3.02, 7.2], [-3.36, -3.9, 9.15], [1.64, -6.91, 9.05], [0.0, -1.96, 10.16], [-0.01, -7.86, 10.31], [-1.68, -2.93, 11.45], [3.37, -5.91, 11.4], [-1.7, -0.98, 13.5], [-3.4, -3.93, 13.5], [-3.4, -1.96, 15.61], [-0.0, -1.96, 15.61], [-5.1, -2.95, 16.73], [-1.7, -2.95, 16.73], [-1.7, -0.98, 17.86], [-3.4, -3.93, 17.86], [0.0, -1.96, 19.96], [-3.4, -1.96, 19.96], [-1.73, -2.95, 21.95], [-1.67, -8.82, 22.01], [-3.41, -3.93, 23.28], [1.71, -6.87, 23.14], [-0.04, -1.98, 24.26], [0.06, -7.82, 24.35], [-1.53, -2.84, 26.25], [-0.13, -5.97, 7.2], [-1.66, -6.85, 9.15], [-0.06, -3.96, 9.05], [1.71, -4.91, 10.16], [-1.71, -4.92, 10.31], [0.02, -5.88, 11.45], [1.66, -2.97, 11.4], [0.0, -3.93, 13.5], [-1.7, -6.88, 13.5], [-1.7, -4.91, 15.61], [1.7, -4.91, 15.61], [-3.4, -5.89, 16.73], [0.0, -5.89, 16.73], [0.0, -3.93, 17.86], [-1.7, -6.88, 17.86], [1.7, -4.91, 19.96], [-1.7, -4.91, 19.96], [-0.02, -5.9, 21.95], [-3.37, -5.87, 22.0], [-1.71, -6.88, 23.28], [0.01, -3.92, 23.13], [1.65, -4.93, 24.27], [-1.65, -4.87, 24.35], [0.06, -5.83, 26.32], [1.66, -2.96, 40.62], [-1.06, -4.41, 40.6], [0.98, -4.88, 40.8], [-1.98, -2.67, 40.54], [0.55, -6.8, 40.11], [2.87, -5.31, 39.99], [-0.62, -1.96, 39.02], [-3.12, -3.48, 38.92], [1.35, -2.51, 38.69], [-0.73, -7.64, 38.68], [-1.71, -5.87, 38.44], [0.83, -4.51, 38.44], [3.15, -5.56, 37.19], [0.6, -7.07, 37.16], [-0.79, -1.63, 36.92], [-0.39, -5.3, 36.9], [-1.46, -3.57, 36.63], [1.18, -2.16, 36.62], [0.94, -4.68, 35.41], [-1.55, -6.2, 35.39], [2.91, -5.21, 35.12], [-2.59, -4.46, 35.12], [-3.58, -2.68, 34.84], [-1.02, -1.28, 34.83], [1.28, -2.35, 33.62], [-1.26, -3.92, 33.6], [0.75, -4.32, 33.3], [-2.22, -2.13, 33.34], [0.14, -6.28, 33.06], [2.72, -4.84, 33.05], [-0.91, -1.46, 31.82], [-3.37, -3.0, 31.81], [1.08, -2.02, 31.55], [-1.01, -7.16, 31.55], [-2.01, -5.41, 31.3], [0.55, -4.0, 31.2], [2.81, -5.2, 30.24], [0.36, -6.47, 30.13], [-1.18, -1.16, 29.41], [-0.76, -4.85, 29.65], [-1.78, -3.15, 29.67], [0.81, -1.55, 29.62]], "relaxed_positions_A": [[-1.83, -3.02, 7.2], [-3.36, -3.9, 9.15], [1.64, -6.91, 9.05], [0.0, -1.96, 10.16], [-0.01, -7.86, 10.31], [-1.68, -2.93, 11.45], [3.37, -5.91, 11.4], [-1.7, -0.98, 13.5], [-3.4, -3.93, 13.5], [-3.4, -1.96, 15.61], [0.0, -1.96, 15.61], [-5.1, -2.95, 16.73], [-1.7, -2.95, 16.73], [-1.7, -0.98, 17.86], [-3.4, -3.93, 17.86], [0.0, -1.96, 19.96], [-3.4, -1.96, 19.96], [-1.72, -2.96, 22.03], [-1.67, -8.82, 22.08], [-3.41, -3.93, 23.26], [1.71, -6.87, 23.14], [-0.04, -1.99, 24.22], [0.06, -7.83, 24.31], [-1.58, -2.87, 26.19], [-0.13, -5.97, 7.2], [-1.66, -6.85, 9.15], [-0.06, -3.96, 9.05], [1.71, -4.91, 10.16], [-1.71, -4.92, 10.31], [0.02, -5.88, 11.45], [1.66, -2.97, 11.4], [0.0, -3.93, 13.5], [-1.7, -6.88, 13.5], [-1.7, -4.91, 15.61], [1.7, -4.91, 15.61], [-3.4, -5.89, 16.73], [0.0, -5.89, 16.73], [0.0, -3.93, 17.86], [-1.7, -6.88, 17.86], [1.7, -4.91, 19.96], [-1.7, -4.91, 19.96], [-0.02, -5.91, 22.03], [-3.37, -5.88, 22.08], [-1.71, -6.88, 23.27], [0.01, -3.93, 23.14], [1.66, -4.94, 24.23], [-1.64, -4.88, 24.31], [0.09, -5.84, 26.27], [1.67, -2.98, 40.55], [-1.05, -4.43, 40.53], [0.98, -4.89, 40.73], [-1.97, -2.69, 40.47], [0.56, -6.81, 40.04], [2.88, -5.33, 39.92], [-0.61, -1.98, 38.95], [-3.11, -3.5, 38.85], [1.36, -2.52, 38.62], [-0.72, -7.65, 38.61], [-1.71, -5.88, 38.37], [0.84, -4.53, 38.37], [3.15, -5.57, 37.12], [0.6, -7.09, 37.09], [-0.79, -1.65, 36.85], [-0.39, -5.32, 36.83], [-1.45, -3.59, 36.56], [1.18, -2.18, 36.55], [0.95, -4.7, 35.34], [-1.55, -6.22, 35.32], [2.92, -5.22, 35.05], [-2.59, -4.47, 35.05], [-3.58, -2.7, 34.77], [-1.01, -1.3, 34.76], [1.27, -2.36, 33.55], [-1.26, -3.94, 33.55], [0.74, -4.33, 33.23], [-2.22, -2.15, 33.26], [0.13, -6.3, 32.99], [2.72, -4.85, 32.99], [-0.93, -1.46, 31.7], [-3.38, -3.0, 31.75], [1.06, -2.01, 31.46], [-1.03, -7.16, 31.48], [-2.02, -5.41, 31.23], [0.56, -3.98, 31.14], [2.74, -5.21, 30.22], [0.33, -6.49, 30.05], [-1.2, -1.16, 29.28], [-0.74, -4.87, 29.58], [-1.74, -3.15, 29.66], [0.81, -1.44, 29.55]], "largest_force_eV_per_A": 0.062}, "notes_on_the_results": {"warnings": ["Alone, the slab of RbTmO₂ has states deep in its gap, as a face that isn't fully reconstructed does. Its bare levels, the dipole and the work may therefore be far from a real surface's, and so may the line-up where the crystals hardly bond."]}, "run_times": ["structure search with the learned potential PET-MAD and D3 (90 atoms): 159 s on 16 vCPUs (AMD EPYC).", "r²SCAN+rVV10 potentials and edges of a bulk crystal in our DFT code (4 atoms): 5 s on 16 vCPUs (AMD EPYC).", "HSE06 band edges of a bulk crystal in our DFT code (4 atoms): 40 s on 16 vCPUs (AMD EPYC).", "r²SCAN+rVV10 relaxation of a slab in our DFT code, 7 runs (42 to 90 atoms): 53 to 1,579 s each on 16 vCPUs (AMD EPYC).", "r²SCAN+rVV10 single point of a slab in our DFT code, 7 runs (42 to 90 atoms): 31 to 561 s each on 16 vCPUs (AMD EPYC)."]}